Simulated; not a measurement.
{"reaction": "SiHCl3 + Al(CH3)3 → SiHCl2CH3 + Al(CH3)2Cl", "what": "Exchange of ligands in the gas: Cl on Si changes places with CH3 on the Al of Al(CH3)3.", "about": "One reaction of two uncharged molecules in the gas. The first is a precursor for atomic layer or chemical vapour deposition, a fragment of one or the product of its earlier exchanges, and the other a co-reactant, etchant, by-product or radical that it may meet. Such reactions run where doses overlap, and are only analogues of those on a surface. The reaction was listed by rule, so the same pair may react faster in another way, and its molecules may never have been made. Each is taken as a monomer, though some, such as BH3 and many of Al's, dimerise. Formulas show which atoms are joined, and no multiple bonds.", "method": {"program": "PySCF 2.15.1, in Gaussian basis sets with density fitting. Elements beyond Kr have scalar-relativistic core potentials, and lighter ones no relativity.", "search": "The learned potential OrbMol-v2 searched each molecule's shapes, conformers and spins. It sought the path from random guesses with the bonds half made, and by drawing the free molecules together, and followed each saddle down on both sides. Isomers of one complex are taken to interconvert freely.", "structures": "The lowest few forms of each molecule and the lowest path's saddles were relaxed in ωB97X-D3(BJ), in def2-TZVP with def2-SVP on C and H. So were that path's intermediates, and the reactants' complex and the deepest one where the potential binds them by over 34 kJ/mol, in one whole spin. That functional also gave the harmonic vibrations (by finite differences), the dipoles, the Mayer bond orders and the Hirshfeld charges, whose free atoms are spherical, spin-restricted Hartree–Fock ones.", "energies": "Single points on those structures in def2-TZVPD, with no counterpoise correction. ωB97M-V is the main method, and each molecule has the spin that is lowest in it. Open shells are unrestricted, and so is a singlet saddle, pair's complex or molecule with a partly filled d shell, where ωB97X-D3(BJ) finds that lower. Those states were tested for stability only in that functional, from which the others start. The d⁰ molecules of Cr, Ru and Os were tested too, unless a doubt says otherwise, but are taken as open shells only where all four functionals prefer that by 8 kJ/mol or more, since exact exchange favours it. Other singlet molecules are restricted and untested. r²SCAN has no exact exchange, and usually puts barriers too low. Spin–orbit coupling is left out, but for the levels of free O, OH and halogen atoms, which are from separate first-order PBE0 runs in our DFT code.", "CCSD(T)": "On restricted Hartree–Fock orbitals with a frozen core, in def2-TZVPP, plus MP2's change on going to def2-QZVPP. It isn't extrapolated to a complete basis. Transition metals' outer s and p shells, and the d shells of Ga to Br and In to I, are correlated in these valence bases with no counterpoise correction, which overbinds their saddles and complexes (by up to 26 kJ/mol, or 39%, in a few tests in MP2).", "thermal_terms": "Ideal gases at 1 bar, of rigid rotors with unscaled harmonic vibrations, each in one conformer. The entropy of modes under about 100 cm⁻¹ is damped by Grimme's formula. All the methods share these terms.", "rates": "Transition-state theory from the free reactants over each saddle, with Eckart's tunnelling. That is in series with their meeting, as hard spheres 5 Å across, and with the products' parting, by detailed balance with such a meeting (or for a single product, with its falling apart at kT/h). They're forward rates, in the limit of high pressure, with any complex in a steady state. An error of 10 kJ/mol changes one eightfold at 300 °C. The shared entropies' error can be tenfold too, and isn't in the spread."}, "known_errors": ["Against measurements on small molecules, ωB97M-V missed three of our five marks. Its reaction enthalpies are off by 7 kJ/mol on average (8%) in 27 cases with no transition metal, which passed, and by 20 (24%) in 14 with one, which missed. Its 16 rates of abstraction are off threefold on average, which passed. Its 12 other rates are off twentyfold, and their changes between like cases by 106%, which missed. The worst are its only two of transition metals: Ti(NMe2)4 with NH3 is ten million times too slow, for no known reason, and Fe(CO)4 with H2, which changes spin, 20,000 times too fast. Its 20 activation energies are off by 7 kJ/mol (42%), which missed. In that order CCSD(T), which lacks that Ti case, is off by 6%, 16%, elevenfold, eightfold and 21%. Four more cases have no calculated rate. Nearly all the rates are of silanes and germanes, and none is of Mo, W, Ru, Rh or Ir, nor of an exchange between centres, a silylation, an addition to an oxo or a transfer of O.", "In 47 random cases with a rate, most of them small, a separate search from other random starts gave one over ten times higher in 1 (2%), by 300,000 times, and over ten times lower in 2.", "DFT refines only the potential's lowest saddle for a stage, unless that fails. "], "molecules": {"SiHCl3": {"spin": "singlet", "reacting_bonds": ["Si–Cl 2.03 Å, order 1.22"], "charges_e": ["Si +0.35"], "dipole_D": 0.83, "symmetry_number": 3}, "Al(CH3)3": {"spin": "singlet", "reacting_bonds": ["Al–C 1.96 Å, order 1.05"], "dipole_D": 0.01, "symmetry_number": 6}, "SiHCl2CH3": {"spin": "singlet", "reacting_bonds": ["Si–C 1.85 Å, order 1.15"], "charges_e": ["Si +0.36"], "dipole_D": 2.09, "symmetry_number": 1}, "Al(CH3)2Cl": {"spin": "singlet", "reacting_bonds": ["Al–Cl 2.11 Å, order 1.14"], "charges_e": ["Al +0.58"], "dipole_D": 2.18, "symmetry_number": 2}}, "reaction_enthalpy_at_298_K_kJ_mol": {"ωB97M-V": -93.6, "PW6B95-D3(BJ)": -93.6, "PBE0-D3(BJ)": -94.3, "r²SCAN-D4": -94.8, "CCSD(T)": -94.7, "range": "1.2 kJ/mol, 1% of their mean size", "signs": "agree"}, "of_which_zero_point_kJ_mol": 4.6, "reaction_entropy_at_298_K_J_mol_K": 11.0, "ωB97M-V_reaction_free_energy_at_1_bar_kJ_mol": {"100 °C": -98.0, "200 °C": -99.5, "300 °C": -101.0, "400 °C": -102.5}, "paths": [{"whole_spin": "singlet", "tries": 128, "path": "The lowest found. A lower one may exist.", "stages": [{"imaginary_mode_cm-1": "84i", "enthalpy_over_the_free_reactants_at_298_K_kJ_mol": {"ωB97M-V": 58.9, "PW6B95-D3(BJ)": 51.6, "PBE0-D3(BJ)": 49.2, "r²SCAN-D4": 53.4, "CCSD(T)": 67.5, "range": "18.3 kJ/mol, 33% of their mean size", "signs": "agree"}, "of_which_zero_point_kJ_mol": 8.8, "entropy_at_298_K_J_mol_K": -188.3, "parting": ["Si–Cl 2.29 Å, order 0.68", "Al–C 2.20 Å, order 0.42"], "forming": ["Si–C 2.04 Å, order 0.83", "Al–Cl 2.25 Å, order 0.67"], "charge_on_the_first_reactants_atoms_e": -0.11, "structure_Å": "Cl 0.00 0.00 0.00; Si 1.49 1.51 0.85; H 2.89 1.21 0.49; Cl 0.92 3.20 1.91; Cl 1.53 0.27 2.58; Al -0.63 1.77 -1.22; C -0.62 1.34 -3.11; H -1.54 0.79 -3.39; H -0.58 2.24 -3.74; H 0.23 0.70 -3.40; C -2.00 2.77 -0.28; H -1.81 2.84 0.80; H -2.98 2.28 -0.42; H -2.10 3.80 -0.67; C 1.38 2.58 -0.88; H 1.78 2.05 -1.77; H 0.65 3.36 -1.21; H 2.19 3.24 -0.54"}], "lowest_complexes_found": [{"what": "the products' complex", "enthalpy_over_the_free_reactants_at_298_K_kJ_mol": {"ωB97M-V": -130.7, "PW6B95-D3(BJ)": -131.8, "PBE0-D3(BJ)": -132.0, "r²SCAN-D4": -129.9, "range": "2.1 kJ/mol, 2% of their mean size", "signs": "agree"}, "entropy_at_298_K_J_mol_K": -158.1, "parting": ["Si–Cl 3.42 Å, order 0.06", "Al–C 3.97 Å, order 0.00"], "forming": ["Si–C 1.84 Å, order 1.17", "Al–Cl 2.15 Å, order 1.00"], "other_bonds_between_the_two": ["Cl–Al 2.54 Å, order 0.33"], "charge_on_the_first_reactants_atoms_e": -0.03}]}], "rates": {"°C": [100, 200, 300, 400], "log10_rate_constant_cm3_per_molecule_and_s": {"ωB97M-V": [-24.5, -22.5, -21.2, -20.2], "PW6B95-D3(BJ)": [-23.4, -21.7, -20.5, -19.6], "PBE0-D3(BJ)": [-23.1, -21.4, -20.3, -19.5], "r²SCAN-D4": [-23.7, -21.9, -20.7, -19.8], "CCSD(T)": [-25.7, -23.4, -22.0, -20.9], "range": [2.6, 2.0, 1.7, 1.4]}, "ωB97M-V_log10_chance_per_collision": [-15.0, -13.1, -11.8, -10.8], "ωB97M-V_limited_at_300_°C_by": "a saddle", "ωB97M-V_tunnelling_factor_at_the_highest_saddle": [1.0, 1.0, 1.0, 1.0]}, "run_times": ["search over shapes, conformers and spins, with the learned potential OrbMol-v2, 4 runs (5 to 13 atoms): 15 to 28 s each on 4 vCPUs (AMD EPYC).", "ωB97X-D3(BJ) relaxations and vibrations, and single points in four functionals, in PySCF (5 atoms): 83 s on 8 vCPUs (Intel Xeon).", "ωB97X-D3(BJ) relaxations and vibrations, and single points in four functionals, in PySCF, 3 runs (8 to 13 atoms): 141 to 320 s each on 4 vCPUs (AMD EPYC).", "search for a reaction's path, with the learned potential OrbMol-v2, 2 runs (18 atoms): 262 to 552 s each on 16 vCPUs (AMD EPYC, Intel Xeon).", "ωB97X-D3(BJ) saddle search and vibrations, and single points in four functionals, in PySCF (18 atoms): 1,365 s on 8 vCPUs (AMD EPYC).", "ωB97X-D3(BJ) relaxation of a complex, its vibrations, and single points in four functionals, in PySCF (18 atoms): 1,381 s on 8 vCPUs (Intel Xeon).", "CCSD(T) in a triple-zeta basis, and MP2 in that and a quadruple-zeta one, in PySCF (18 atoms): 1,972 s on 32 vCPUs (Intel Xeon).", "CCSD(T) in a triple-zeta basis, and MP2 in that and a quadruple-zeta one, in PySCF (5 atoms): 143 s on 4 vCPUs (AMD EPYC).", "CCSD(T) in a triple-zeta basis, and MP2 in that and a quadruple-zeta one, in PySCF, 3 runs (8 to 13 atoms): 167 to 398 s each on 8 vCPUs (AMD EPYC)."]}